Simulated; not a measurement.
{"material": "P3₁21 Te(10-10) on Pm-3m BaZrO₃(100)", "family": "junctions of semiconductors and insulators", "design": {"substrate": "BaZrO3", "film": "Te", "fit": 1}, "method": "One abrupt interface between two stoichiometric slabs in vacuum, at 0 K, with the film strained to the substrate. Indices are on the axes of each space group's standard setting. Each crystal was relaxed beforehand in r²SCAN+rVV10 in VASP. The learned potential PET-MAD ranked its faces and endings, and with D3 chose the arrangement, and but for magnetic metals and some other magnets set the film's thinning and inner displacements and each slab's far face, which DFT holds as they are. r²SCAN+rVV10 in our DFT code (PAW, 480 eV, dipole correction) relaxed up to 6 Å on each side of the interface, and the same atoms of each slab alone, for up to three pairs of endings. The values are those of the pair with the highest work of separation less the cost of its two cuts, which is the potential's less what the bare slabs gain in DFT. Band edges are those of the unstrained bulk crystals in HSE06, plus any spin–orbit shift from r²SCAN in VASP, lined up by the atoms' potentials in each slab's middle, and followed to the interface along any field there.", "check_against_measurements": {"summary": "The valence offsets were compared with published measurements on 103 pairs, whatever face was measured, and the conduction offsets on 40, many of them derived from measured gaps. They were 0.91 and 0.93 eV off (root mean square). Half of the valence offsets were within 0.38 eV, but 19 missed by over 1 eV, and the worst by 3.9 eV. Sorted afterwards, those with a face that is said to be made neutral by a partly filled plane, or with a warning of a field, did no better than predicting no change, and those with a gap of over 6 eV were about 1.2 eV off. The work and the dipole are unchecked. About a fifth of the library was added after this comparison: most of its magnets, ordered alloys and semimetals, every crystal of over 24 atoms, and those with Pr, Nd or a noble gas.", "properties": {"valence offset": {"bar": "missed, with a mean error in a change of 0.92 eV, against a bar of 0.35 and 1.76 for predicting no change", "least_change_taken_as_resolved": "0.95 eV"}, "conduction offset": {"bar": "missed, with a mean error in a change of 0.70 eV, against a bar of 0.35 and 1.42 for predicting no change", "least_change_taken_as_resolved": "0.95 eV"}}}, "warnings": ["Nothing tests how far the two crystals would react in time, or whether this interface could be grown. Other faces, endings or oxygen contents can give very different values."], "substrate": {"formula": "BaZrO3", "space_group": "Pm-3m", "lattice_lengths_A": [4.195, 4.195, 4.195], "face": "(100)", "cells_in_the_ending": 1, "outer_planes_before_relaxing": "ZrO₂, BaO at 2.1 Å", "on_the_relaxed_bare_face": "each element's outermost atom lies at a depth of 0.0 Å for O, 0.0 Å for Zr and 1.9 Å for Ba", "hse06_gap_eV": 4.68, "r2scan_rvv10_gap_without_spin_orbit_coupling_eV": 3.74, "spin_orbit_coupling_included": true, "bare_ionisation_energy_eV": 6.45, "bare_electron_affinity_eV": 1.77}, "film": {"formula": "Te", "space_group": "P3_121", "lattice_lengths_A": [4.467, 4.467, 5.95], "face": "(10-10)", "cells_in_the_ending": 1, "outer_planes_before_relaxing": "Te, Te at 1.0 Å, Te at 2.1 Å", "note": "The lattice lengths are the unstrained crystal's, and the bare levels the strained film's.", "hse06_gap_eV": 0.41, "r2scan_rvv10_gap_without_spin_orbit_coupling_eV": 0.34, "spin_orbit_coupling_included": true, "bare_ionisation_energy_eV": 4.69, "bare_electron_affinity_eV": 4.28}, "fit": "4 cells of Te(10-10) on 6 of BaZrO₃(100), with [0001] along [011], in 105.6 Å² and 222 atoms; the film is strained by −0.3% and −0.4% in the plane and +0.8% along its normal", "values": {"valence_offset_eV": 2.06, "conduction_offset_eV": -2.21, "work_of_separation_J_per_m2": 0.44, "shortest_distance_across_A": 2.71, "interface_dipole_eV": 0.31, "alignment": "straddling (type I), with the lower conduction edge in Te and the higher valence edge in Te"}, "standard_errors": {"valence_offset_eV": 0.18, "conduction_offset_eV": 0.18, "interface_dipole_eV": 0.65, "shortest_distance_across_A": 0.33}, "definitions": {"valence_offset_eV": "The film's valence edge less the substrate's.", "conduction_offset_eV": "The film's conduction edge less the substrate's.", "work_of_separation_J_per_m2": "The energy to part the interface into two relaxed slabs, with the film still strained.", "shortest_distance_across_A": "The shortest distance between an atom of the substrate and one of the film.", "interface_dipole_eV": "How far joining raises the film's levels against the substrate's, from where a common vacuum level puts them.", "standard_errors": "Rough allowances for tied endings, a field in a slab, charge in r²SCAN's bands or a semimetal's gap on the k-mesh. They aren't statistical, and leave out the method's own error."}, "search": ["the learned potential PET-MAD, with D3's dispersion, relaxed 32 placings of 2 pairs of endings, and has a work of separation of 0.53 J/m² for this one", "BaZrO₃ ends, before relaxing and in one cell of its face, in ZrO₂, BaO at 2.1 Å", "Te ends, before relaxing and in one cell of its face, in Te, Te at 1.0 Å, Te at 2.1 Å", "Te is chiral, and the search may have laid it in either hand"], "other_endings": ["in the same DFT with BaZrO₃ ending in BaO, ZrO₂ at 2.1 Å, which ranks 0.01 J/m² behind: valence offset +1.70 eV, conduction offset −2.57 eV, dipole +1.61 eV and work of separation 0.43 J/m², with a bare ionisation energy of 4.78 eV for BaZrO₃ and Te–O nearest across (its joined cell's furthest atom, of Te, moved 0.84 Å)", "another pair of endings ties with the first, in this ranking or in the potential's alone, so its values could have come first"], "bonding": "shortest distance across 2.71 Å (Te–O, the film's atom first); contacts within 1.17 times their covalent radii and 0.7 Å of both atoms' shortest: Te–Zr 4.7 per nm² at 3.10–3.65 Å", "structure": {"cell_A": [[4.195, 4.195, 0.0], [-12.584, 12.584, 0.0], [0.0, 0.0, 57.6]], "symbols": "Ba O Zr O O Ba O Zr O O Ba O Zr O O Ba O Zr O O Ba O Zr O O Ba O Zr O O Ba O Zr O O Ba O Zr O O Ba O Zr O O Ba O Zr O O Ba O Zr O O Ba O Zr O O Ba O Zr O O Ba O Zr O O Ba O Zr O O Ba O Zr O O Ba O Zr O O Ba O Zr O O Ba O Zr O O Ba O Zr O O Ba O Zr O O Ba O Zr O O Ba O Zr O O Ba O Zr O O Ba O Zr O O Ba O Zr O O Ba O Zr O O Ba O Zr O O Ba O Zr O O Ba O Zr O O Te Te Te Te Te Te Te Te Te Te Te Te Te Te Te Te Te Te Te Te Te Te Te Te Te Te Te Te Te Te Te Te Te Te Te Te Te Te Te Te Te Te Te Te Te Te Te Te Te Te Te Te Te Te Te Te Te Te Te Te Te Te Te Te Te Te Te Te Te Te Te Te", "substrate_atoms": 150, "positions_from_the_learned_potential_A": [[-8.38, 8.39, 7.39], [-6.3, 10.48, 7.24], [-6.29, 10.49, 9.28], [-8.39, 10.48, 9.31], [-6.29, 8.39, 9.31], [-4.19, 12.58, 11.46], [-6.29, 10.49, 11.43], [-6.29, 10.49, 13.52], [-8.39, 10.49, 13.52], [-6.29, 8.39, 13.52], [-8.39, 8.39, 15.62], [-6.29, 10.49, 15.62], [-6.29, 10.49, 17.72], [-8.39, 10.49, 17.72], [-6.29, 8.39, 17.72], [-8.39, 8.39, 19.82], [-6.29, 10.49, 19.82], [-6.3, 10.49, 21.9], [-8.39, 10.51, 21.88], [-6.3, 8.39, 21.87], [-8.39, 8.39, 24.07], [-6.29, 10.48, 24.0], [-6.3, 10.5, 26.01], [-8.39, 10.49, 25.95], [-6.28, 8.4, 25.96], [-8.38, 12.59, 7.39], [-6.3, 14.68, 7.24], [-10.49, 10.49, 9.28], [-8.39, 14.67, 9.31], [-6.29, 12.58, 9.31], [-8.39, 12.58, 11.46], [-6.29, 14.68, 11.43], [-10.49, 10.49, 13.52], [-8.39, 14.68, 13.52], [-6.29, 12.58, 13.52], [-8.39, 12.58, 15.62], [-10.49, 10.49, 15.62], [-10.49, 10.49, 17.72], [-8.39, 14.68, 17.72], [-6.29, 12.58, 17.72], [-8.39, 12.58, 19.82], [-10.49, 10.49, 19.82], [-6.29, 14.68, 21.9], [-8.39, 14.65, 21.89], [-6.27, 12.58, 21.88], [-8.39, 12.59, 24.07], [-10.48, 10.5, 23.98], [-10.47, 10.48, 26.01], [-8.39, 14.67, 25.95], [-6.29, 12.58, 25.91], [-4.19, 4.2, 7.39], [-2.11, 6.29, 7.24], [-2.1, 6.29, 9.28], [-4.2, 6.29, 9.31], [-2.1, 4.19, 9.31], [0.0, 8.39, 11.46], [-2.1, 6.29, 11.43], [-2.1, 6.29, 13.52], [-4.19, 6.29, 13.52], [-2.1, 4.19, 13.52], [-4.19, 4.19, 15.62], [-2.1, 6.29, 15.62], [-2.1, 6.29, 17.72], [-4.19, 6.29, 17.72], [-2.1, 4.19, 17.72], [-4.19, 4.19, 19.82], [-2.1, 6.29, 19.82], [-2.1, 6.29, 21.89], [-4.19, 6.3, 21.88], [-2.12, 4.2, 21.9], [-4.2, 4.21, 24.05], [-2.12, 6.32, 24.01], [-2.11, 6.31, 25.99], [-4.19, 6.28, 26.04], [-2.09, 4.21, 25.92], [-4.19, 8.39, 7.39], [-2.11, 10.48, 7.24], [-6.29, 6.29, 9.28], [-4.2, 10.48, 9.31], [-2.1, 8.39, 9.31], [-4.19, 8.39, 11.46], [-2.1, 10.49, 11.43], [-2.1, 10.49, 13.52], [-4.19, 10.49, 13.52], [-2.1, 8.39, 13.52], [-4.19, 8.39, 15.62], [-2.1, 10.49, 15.62], [-2.1, 10.49, 17.72], [-4.19, 10.49, 17.72], [-2.1, 8.39, 17.72], [-4.19, 8.39, 19.82], [-2.1, 10.49, 19.82], [-6.29, 6.3, 21.9], [-4.19, 10.47, 21.89], [-2.08, 8.39, 21.88], [-4.2, 8.42, 24.08], [-6.27, 6.3, 24.0], [-6.27, 6.31, 26.02], [-4.2, 10.48, 25.95], [-2.09, 8.4, 25.97], [-12.58, 12.59, 7.39], [2.09, 2.09, 7.24], [-10.49, 14.68, 9.28], [-0.0, 2.09, 9.31], [-10.49, 12.58, 9.31], [-8.39, 16.78, 11.46], [-10.49, 14.68, 11.43], [-10.49, 14.68, 13.52], [0.0, 2.1, 13.52], [-10.49, 12.58, 13.52], [0.0, 0.0, 15.62], [-10.49, 14.68, 15.62], [-10.49, 14.68, 17.72], [0.0, 2.1, 17.72], [-10.49, 12.58, 17.72], [0.0, 0.0, 19.82], [-10.49, 14.68, 19.82], [-10.49, 14.68, 21.91], [-0.0, 2.13, 21.88], [-10.51, 12.59, 21.87], [-8.4, 16.77, 24.1], [2.08, 2.09, 24.02], [-10.47, 14.65, 26.05], [-0.0, 2.11, 26.03], [-10.49, 12.57, 25.98], [0.01, 4.2, 7.39], [2.09, 6.29, 7.24], [-2.1, 2.1, 9.28], [-0.0, 6.29, 9.31], [2.1, 4.19, 9.31], [0.0, 4.19, 11.46], [2.1, 6.29, 11.43], [2.1, 6.29, 13.52], [0.0, 6.29, 13.52], [2.1, 4.19, 13.52], [0.0, 4.19, 15.62], [2.1, 6.29, 15.62], [2.1, 6.29, 17.72], [0.0, 6.29, 17.72], [2.1, 4.19, 17.72], [0.0, 4.19, 19.82], [2.1, 6.29, 19.82], [-2.09, 2.09, 21.91], [0.0, 6.28, 21.9], [2.12, 4.2, 21.89], [0.02, 4.19, 24.09], [2.12, 6.27, 24.01], [-2.11, 2.14, 26.02], [-0.0, 6.31, 25.97], [2.11, 4.18, 25.98], [-10.87, 12.77, 50.36], [-8.26, 13.01, 49.43], [-8.09, 15.63, 48.32], [-9.24, 11.31, 46.41], [-9.74, 14.63, 45.39], [-6.44, 14.14, 44.36], [-10.8, 12.9, 42.53], [-8.16, 13.06, 41.49], [-8.01, 15.71, 40.46], [-9.23, 11.33, 38.63], [-9.74, 14.63, 37.6], [-6.44, 14.14, 36.57], [-10.8, 12.9, 34.73], [-8.16, 13.06, 33.7], [-7.98, 15.71, 32.66], [-9.08, 11.32, 30.76], [-9.98, 14.79, 29.48], [-6.59, 14.18, 29.04], [-1.43, 3.33, 50.36], [1.18, 3.57, 49.43], [1.35, 6.19, 48.32], [0.2, 1.87, 46.41], [-0.3, 5.2, 45.39], [3.0, 4.7, 44.36], [-1.36, 3.46, 42.53], [1.27, 3.62, 41.49], [1.43, 6.27, 40.46], [0.21, 1.89, 38.63], [-0.3, 5.2, 37.6], [3.0, 4.7, 36.57], [-1.36, 3.46, 34.73], [1.27, 3.62, 33.7], [1.41, 6.26, 32.7], [0.06, 2.0, 30.69], [-0.28, 5.32, 29.63], [3.25, 4.75, 28.51], [-4.57, 6.48, 50.36], [-1.97, 6.71, 49.43], [-1.8, 9.34, 48.32], [-2.95, 5.02, 46.41], [-3.45, 8.34, 45.39], [-0.14, 7.84, 44.36], [-4.51, 6.61, 42.53], [-1.87, 6.77, 41.49], [-1.72, 9.42, 40.46], [-2.93, 5.03, 38.63], [-3.45, 8.34, 37.6], [-0.14, 7.84, 36.57], [-4.51, 6.61, 34.73], [-1.87, 6.77, 33.7], [-1.68, 9.41, 32.67], [-2.86, 5.12, 30.81], [-3.26, 8.28, 29.68], [0.07, 7.93, 28.71], [-7.72, 9.62, 50.36], [-5.11, 9.86, 49.43], [-4.94, 12.49, 48.32], [-6.09, 8.16, 46.41], [-6.59, 11.49, 45.39], [-3.29, 10.99, 44.36], [-7.65, 9.75, 42.53], [-5.02, 9.91, 41.49], [-4.86, 12.56, 40.46], [-6.08, 8.18, 38.63], [-6.59, 11.49, 37.6], [-3.29, 10.99, 36.57], [-7.65, 9.75, 34.73], [-5.02, 9.91, 33.7], [-4.81, 12.53, 32.66], [-5.87, 8.2, 30.78], [-6.49, 11.39, 29.57], [-3.16, 10.98, 28.86]], "relaxed_positions_A": [[-8.38, 8.39, 7.39], [-6.3, 10.48, 7.24], [-6.29, 10.49, 9.28], [-8.39, 10.48, 9.31], [-6.29, 8.39, 9.31], [-4.19, 12.58, 11.46], [-6.29, 10.49, 11.43], [-6.29, 10.49, 13.52], [-8.39, 10.49, 13.52], [-6.29, 8.39, 13.52], [-8.39, 8.39, 15.62], [-6.29, 10.49, 15.62], [-6.29, 10.49, 17.72], [-8.39, 10.49, 17.72], [-6.29, 8.39, 17.72], [-8.39, 8.39, 19.82], [-6.29, 10.49, 19.82], [-6.29, 10.49, 21.89], [-8.39, 10.5, 21.89], [-6.3, 8.39, 21.89], [-8.38, 8.38, 24.07], [-6.28, 10.47, 24.01], [-6.3, 10.49, 26.01], [-8.38, 10.48, 25.97], [-6.28, 8.39, 25.99], [-8.38, 12.59, 7.39], [-6.3, 14.68, 7.24], [-10.49, 10.49, 9.28], [-8.39, 14.67, 9.31], [-6.29, 12.58, 9.31], [-8.39, 12.58, 11.46], [-6.29, 14.68, 11.43], [-10.49, 10.49, 13.52], [-8.39, 14.68, 13.52], [-6.29, 12.58, 13.52], [-8.39, 12.58, 15.62], [-10.49, 10.49, 15.62], [-10.49, 10.49, 17.72], [-8.39, 14.68, 17.72], [-6.29, 12.58, 17.72], [-8.39, 12.58, 19.82], [-10.49, 10.49, 19.82], [-6.29, 14.68, 21.9], [-8.4, 14.67, 21.91], [-6.28, 12.58, 21.89], [-8.38, 12.58, 24.07], [-10.49, 10.49, 23.99], [-10.46, 10.47, 26.0], [-8.39, 14.66, 25.99], [-6.29, 12.57, 25.95], [-4.19, 4.2, 7.39], [-2.11, 6.29, 7.24], [-2.1, 6.29, 9.28], [-4.2, 6.29, 9.31], [-2.1, 4.19, 9.31], [0.0, 8.39, 11.46], [-2.1, 6.29, 11.43], [-2.1, 6.29, 13.52], [-4.19, 6.29, 13.52], [-2.1, 4.19, 13.52], [-4.19, 4.19, 15.62], [-2.1, 6.29, 15.62], [-2.1, 6.29, 17.72], [-4.19, 6.29, 17.72], [-2.1, 4.19, 17.72], [-4.19, 4.19, 19.82], [-2.1, 6.29, 19.82], [-2.1, 6.29, 21.89], [-4.19, 6.3, 21.89], [-2.11, 4.19, 21.92], [-4.2, 4.21, 24.03], [-2.12, 6.32, 24.01], [-2.11, 6.31, 25.98], [-4.19, 6.27, 26.06], [-2.08, 4.21, 25.93], [-4.19, 8.39, 7.39], [-2.11, 10.48, 7.24], [-6.29, 6.29, 9.28], [-4.2, 10.48, 9.31], [-2.1, 8.39, 9.31], [-4.19, 8.39, 11.46], [-2.1, 10.49, 11.43], [-2.1, 10.49, 13.52], [-4.19, 10.49, 13.52], [-2.1, 8.39, 13.52], [-4.19, 8.39, 15.62], [-2.1, 10.49, 15.62], [-2.1, 10.49, 17.72], [-4.19, 10.49, 17.72], [-2.1, 8.39, 17.72], [-4.19, 8.39, 19.82], [-2.1, 10.49, 19.82], [-6.29, 6.3, 21.89], [-4.19, 10.47, 21.9], [-2.08, 8.39, 21.89], [-4.2, 8.42, 24.07], [-6.27, 6.29, 24.0], [-6.26, 6.3, 26.01], [-4.19, 10.48, 26.02], [-2.09, 8.39, 25.99], [-12.58, 12.59, 7.39], [2.09, 2.09, 7.24], [-10.49, 14.68, 9.28], [-0.0, 2.09, 9.31], [-10.49, 12.58, 9.31], [-8.39, 16.78, 11.46], [-10.49, 14.68, 11.43], [-10.49, 14.68, 13.52], [0.0, 2.1, 13.52], [-10.49, 12.58, 13.52], [0.0, 0.0, 15.62], [-10.49, 14.68, 15.62], [-10.49, 14.68, 17.72], [0.0, 2.1, 17.72], [-10.49, 12.58, 17.72], [0.0, 0.0, 19.82], [-10.49, 14.68, 19.82], [-10.49, 14.68, 21.9], [-0.0, 2.12, 21.9], [-10.51, 12.59, 21.89], [-8.39, 16.76, 24.09], [2.06, 2.1, 24.04], [-10.47, 14.63, 26.05], [-0.01, 2.1, 26.09], [-10.5, 12.57, 26.0], [0.01, 4.2, 7.39], [2.09, 6.29, 7.24], [-2.1, 2.1, 9.28], [-0.0, 6.29, 9.31], [2.1, 4.19, 9.31], [0.0, 4.19, 11.46], [2.1, 6.29, 11.43], [2.1, 6.29, 13.52], [0.0, 6.29, 13.52], [2.1, 4.19, 13.52], [0.0, 4.19, 15.62], [2.1, 6.29, 15.62], [2.1, 6.29, 17.72], [0.0, 6.29, 17.72], [2.1, 4.19, 17.72], [0.0, 4.19, 19.82], [2.1, 6.29, 19.82], [-2.09, 2.09, 21.9], [0.0, 6.28, 21.91], [2.11, 4.19, 21.9], [0.02, 4.18, 24.08], [2.11, 6.25, 24.03], [-2.12, 2.15, 26.01], [-0.01, 6.31, 26.01], [2.13, 4.18, 26.06], [-10.84, 12.8, 50.32], [-8.23, 13.04, 49.39], [-8.07, 15.66, 48.28], [-9.22, 11.34, 46.37], [-9.71, 14.66, 45.35], [-6.41, 14.16, 44.32], [-10.78, 12.93, 42.49], [-8.14, 13.09, 41.45], [-7.99, 15.74, 40.42], [-9.2, 11.36, 38.59], [-9.71, 14.66, 37.55], [-6.41, 14.16, 36.52], [-10.78, 12.93, 34.69], [-8.14, 13.09, 33.66], [-7.97, 15.76, 32.65], [-9.16, 11.29, 30.83], [-9.93, 14.77, 29.53], [-6.59, 14.13, 29.05], [-1.41, 3.36, 50.32], [1.2, 3.6, 49.39], [1.37, 6.22, 48.28], [0.22, 1.9, 46.37], [-0.28, 5.22, 45.35], [3.03, 4.73, 44.32], [-1.34, 3.49, 42.49], [1.3, 3.65, 41.45], [1.45, 6.3, 40.42], [0.24, 1.92, 38.59], [-0.28, 5.22, 37.55], [3.03, 4.73, 36.52], [-1.34, 3.49, 34.69], [1.3, 3.65, 33.66], [1.45, 6.3, 32.64], [0.09, 1.96, 30.68], [-0.27, 5.25, 29.64], [3.26, 4.7, 28.47], [-4.55, 6.5, 50.32], [-1.94, 6.74, 49.39], [-1.77, 9.37, 48.28], [-2.92, 5.05, 46.37], [-3.42, 8.37, 45.35], [-0.12, 7.87, 44.32], [-4.48, 6.64, 42.49], [-1.85, 6.8, 41.45], [-1.69, 9.45, 40.42], [-2.91, 5.06, 38.59], [-3.42, 8.37, 37.55], [-0.12, 7.87, 36.52], [-4.48, 6.64, 34.69], [-1.85, 6.8, 33.66], [-1.67, 9.44, 32.63], [-2.9, 5.12, 30.74], [-3.36, 8.34, 29.71], [0.06, 7.87, 28.66], [-7.7, 9.65, 50.32], [-5.09, 9.89, 49.39], [-4.92, 12.51, 48.28], [-6.07, 8.19, 46.37], [-6.57, 11.52, 45.35], [-3.27, 11.02, 44.32], [-7.63, 9.78, 42.49], [-5.0, 9.94, 41.45], [-4.84, 12.59, 40.42], [-6.06, 8.21, 38.59], [-6.57, 11.52, 37.55], [-3.27, 11.02, 36.52], [-7.63, 9.78, 34.69], [-5.0, 9.94, 33.66], [-4.81, 12.58, 32.64], [-5.97, 8.2, 30.8], [-6.54, 11.36, 29.7], [-3.25, 11.03, 28.83]], "largest_force_eV_per_A": 0.072}, "run_times": ["structure search with the learned potential PET-MAD and D3 (222 atoms): 867 s on 16 vCPUs (AMD EPYC).", "r²SCAN+rVV10 potentials and edges of a bulk crystal in our DFT code, 2 runs (3 to 5 atoms): 4 to 5 s each on 16 vCPUs (AMD EPYC).", "HSE06 band edges of a bulk crystal in our DFT code, 2 runs (3 to 5 atoms): 5 to 7 s each on 16 vCPUs (AMD EPYC).", "r²SCAN+rVV10 relaxation of a slab in our DFT code, 5 runs (72 to 222 atoms): 102 to 3,635 s each on 16 vCPUs (AMD EPYC, Intel Xeon).", "r²SCAN+rVV10 single point of a slab in our DFT code, 5 runs (72 to 222 atoms): 59 to 1,387 s each on 16 vCPUs (AMD EPYC, Intel Xeon)."]}